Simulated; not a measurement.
{"formula": "Ag(PF6)2", "space_group": "P-1", "property": "a calculation that gave no result", "of": {"calculation": "magnetocrystalline anisotropy", "settings": {"functional": "r2SCAN", "self-consistent": false}}, "method": {"name": "magnetocrystalline anisotropy, for the crystal as relaxed in r²SCAN+rVV10", "program": "dft"}, "notes": ["The remaining notes are on the crystal's structure and ground state.", "Without a U, the gap in r²SCAN+rVV10 of a compound with moments on an open d shell can be several times too narrow.", "r²SCAN+rVV10 can choose the wrong magnetic order, or give one to a crystal that really has none."], "caution": "The crystal's structure or ground state is in some doubt; see the notes after the results.", "structure": {"cell": {"a": 4.921, "b": 4.998, "c": 8.105, "alpha": 75.05, "beta": 88.1, "gamma": 67.13}, "sites": [["Ag", "1a", 0, 0, 0], ["P", "2i", 0.2488, 0.5224, 0.735], ["F", "2i", 0.0923, 0.285, 0.2617], ["F", "2i", 0.1933, 0.3042, 0.6453], ["F", "2i", 0.2272, 0.2902, 0.9327], ["F", "2i", 0.2858, 0.7424, 0.5701], ["F", "2i", 0.314, 0.7239, 0.8593], ["F", "2i", 0.4019, 0.6772, 0.2344]], "relaxed_in": "r²SCAN+rVV10", "starting_structure": "a guess, made by putting other elements into another crystal's structure, and relaxing or resizing it with learned potentials"}, "ground_state": {"method": "r²SCAN+rVV10", "program": "dft", "energy_above_hull_meV_per_atom": 18, "magnetic_order": "ferromagnetic", "kind_of_order_is_decided_in_this_method": false}, "notes_on_the_results": {"notes": ["The anisotropy is not settled, since second variation couldn't be solved, and self-consistent runs alone aren't made for an order of so low a symmetry. The finest k-mesh has 75 points, with a smearing of 0.05 eV.", "The remaining notes are on the crystal's structure and ground state.", "The magnetic order is undecided, since the lowest states are too close to rank with confidence."]}, "run_times": {"this_calculation": ["r²SCAN single point with force-theorem magnetic anisotropy, stopped by an error (15 atoms, 75 k-points, spin-polarised): 31 s on 16 vCPUs (AMD EPYC).", "r²SCAN single point (15 atoms, 75 k-points, spin-polarised): 16 s on 16 vCPUs (AMD EPYC).", "pymatgen, Ewald sums of magnetic dipoles: 1 s on 4 vCPUs (AMD EPYC).", "Together these used 13 vCPU-minutes."]}}